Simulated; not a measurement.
{"property": "wetting of a surface by a metal: the energies of its first pseudomorphic layers", "metal": "Ag", "substrate": "Os(0001)", "series": ["Whole layers on Os(0001), by the metal", "Whole layers of Ag, by the substrate"], "slab": "The slab was cut from the bulk crystal, and its lowest 2 atoms are held. Its cell has 8 atoms.", "method": "Plane-wave PAW DFT, with a dipole correction, a 17×17 k-mesh and 0.15 eV of Gaussian smearing, from which the energies are extrapolated to none. r²SCAN+rVV10 (cutoff 570 eV) chose the structures. PBEsol (420 eV), rev-vdW-DF2 (420 eV) and RPBE (420 eV) relaxed those again wherever they give a value, with no wider search. Each of these has its own lattice constant, with r²SCAN+rVV10's c/a. In the DFT code each final energy had a search for lower electronic states with collinear spins, which doesn't try every magnetic order. There is no spin–orbit, zero-point or thermal term, and no vibrations were calculated. The free atom is in each method's lowest state, which needn't be the real atom's.", "search": "Each layer has one atom in the face's smallest cell. It was relaxed from each deep hollow of the best stack so far. Each method then relaxed the best again from a shifted start with no symmetry, while the other places may be saddles. The buried layer began as the first, with its atom and the substrate's top one swapped. The face's smallest cell allows nothing with a longer period, such as a slightly denser or looser layer, a dislocation, a ripple, or an alloy or antiferromagnetic order within a layer, any of which could lie lower. The clean face is unreconstructed too, which favours wetting where the real one reconstructs.", "definitions": "A layer's energy is the best stack's with it less the best without it, for each atom, over the unstrained bulk metal. If the first is negative, a whole layer is lower than large islands on this bare surface, so the metal wets it in equilibrium. If it's positive, this pseudomorphic layer alone doesn't wet.", "known_errors": "This method missed our own mark against measurements. In r²SCAN+rVV10 the first layer's sign gave the observed growth in 29 of 35 pairs, and wrongly said 'wets' in 1 and 'does not wet' in 5, while guessing that metals alone are wetted gets 29. Most of the latter misses are cobalt's. Real growth needn't be in equilibrium, and no nitride or carbide was among those pairs. On twelve of their own faces, metals' layers, which should be zero, were within 0.04 eV of it (about 1% of their cohesive energies). The smallest cell can hold a layer that isn't stable. Growing a stack layer by layer can miss a lower one. ", "layers'_energies_over_the_bulk_metal_eV": {"layer 1": {"r²SCAN+rVV10": -0.29, "PBEsol": -0.33, "rev-vdW-DF2": -0.31, "RPBE": -0.24}, "layer 2": {"r²SCAN+rVV10": 0.0, "PBEsol": 0.0, "rev-vdW-DF2": 0.01, "RPBE": 0.06}, "layer 3": {"r²SCAN+rVV10": 0.07, "PBEsol": 0.07, "rev-vdW-DF2": 0.08, "RPBE": 0.12}}, "agreement_on_the_sign": {"layer 1": "all 4 methods agree", "layer 2": "too close to tell, as a value is within 0.04 eV of zero", "layer 3": "all 4 methods agree"}, "first_layer's_change_of_the_surface_energy_J_per_m2": {"r²SCAN+rVV10": -0.73, "PBEsol": -0.82, "rev-vdW-DF2": -0.77, "RPBE": -0.59}, "first_layer's_binding_against_free_atoms_eV": {"r²SCAN+rVV10": 3.47, "PBEsol": 3.42, "rev-vdW-DF2": 3.08, "RPBE": 2.26}, "first_layer_buried_under_the_substrate's_top_layer_over_lying_on_it_eV": {"r²SCAN+rVV10": 1.73, "PBEsol": 1.7, "rev-vdW-DF2": 1.67, "RPBE": 1.66}, "free_atom's_unpaired_electrons": {"r²SCAN+rVV10": 1.0, "PBEsol": 1.0, "rev-vdW-DF2": 1.0, "RPBE": 1.0}, "bulk_metal_cohesive_energy_eV": {"r²SCAN+rVV10": 3.17, "PBEsol": 3.09, "rev-vdW-DF2": 2.77, "RPBE": 2.02}, "in_r²SCAN+rVV10": {"surface_cell_ang": [[2.731, 0.0], [1.365, 2.365]], "bulk_metal": "fcc, with a = 4.077 Å", "principal_strains_of_the_layers_percent": {"against its own fcc (111)": [-5.3, -5.3]}, "clean_slab": {"work_function_eV": 5.43}, "with 1 layer": {"neighbours_beneath_from_the_first_layer_up": ["3 Os at 2.91 Å"], "top_layer's_other_places_over_this_one_eV": {"3 Os at 2.91 Å, and straight above Os at a depth of 4.51 Å": 0.01}, "bader_charges_from_the_first_layer_up_e": [-0.02], "Hirshfeld_moments_from_the_first_layer_up_muB": [0.0], "top_layer's_d_band_centre_within_-10_to_8_eV_of_the_Fermi_level_eV": -4.51, "work_function_eV": 4.83, "atoms_ang": ["Os 0.000 0.000 2.000", "Os 2.731 1.577 4.155", "Os 0.000 0.002 6.300", "Os 2.731 1.580 8.465", "Os 0.000 0.004 10.610", "Os 2.731 1.582 12.778", "Os 0.000 0.006 14.934", "Os 2.731 1.583 17.011", "Ag 5.461 3.162 19.458"]}, "with 2 layers": {"neighbours_beneath_from_the_first_layer_up": ["2 Os at 2.90 Å and 1 Os at 2.91 Å", "2 Ag at 2.92 Å and 1 Ag at 2.93 Å, and straight above Os at a depth of 6.98 Å"], "top_layer's_other_places_over_this_one_eV": {"1 Ag at 2.92 Å and 2 Ag at 2.93 Å, and straight above Os at a depth of 4.91 Å": 0.01}, "bader_charges_from_the_first_layer_up_e": [0.02, -0.02], "Hirshfeld_moments_from_the_first_layer_up_muB": [0.0, 0.0], "top_layer's_d_band_centre_within_-10_to_8_eV_of_the_Fermi_level_eV": -4.56, "work_function_eV": 4.72, "atoms_ang": ["Os 0.000 0.000 2.000", "Os 2.731 1.577 4.155", "Os 0.000 0.001 6.302", "Os 2.731 1.579 8.466", "Os 0.000 0.004 10.613", "Os 2.731 1.581 12.783", "Os 0.000 0.006 14.933", "Os 2.731 1.583 17.017", "Ag 5.461 3.167 19.454", "Ag 8.192 4.756 21.913"]}, "with 3 layers": {"neighbours_beneath_from_the_first_layer_up": ["2 Os at 2.90 Å and 1 Os at 2.91 Å", "2 Ag at 2.90 Å and 1 Ag at 2.92 Å, and straight above Os at a depth of 6.97 Å", "2 Ag at 2.93 Å and 1 Ag at 2.95 Å, and straight above Os at a depth of 7.36 Å"], "top_layer's_other_places_over_this_one_eV": {"2 Ag at 2.94 Å and 1 Ag at 2.95 Å, and straight above Ag at a depth of 4.93 Å": 0.0}, "bader_charges_from_the_first_layer_up_e": [0.01, 0.01, -0.02], "Hirshfeld_moments_from_the_first_layer_up_muB": [0.0, 0.0, 0.0], "top_layer's_d_band_centre_within_-10_to_8_eV_of_the_Fermi_level_eV": -4.57, "work_function_eV": 4.73, "atoms_ang": ["Os 0.000 0.000 2.000", "Os 2.731 1.577 4.155", "Os 0.000 0.001 6.300", "Os 2.731 1.578 8.463", "Os 0.000 0.002 10.609", "Os 2.731 1.580 12.778", "Os 0.000 0.004 14.927", "Os 2.731 1.581 17.011", "Ag 5.461 3.164 19.449", "Ag 8.192 4.758 21.893", "Ag 10.923 6.354 24.375"]}, "with the buried layer": {"top_atoms_ang": ["Os 2.731 1.575 12.776", "Os 0.000 -0.002 14.861", "Ag 2.731 1.574 17.292", "Os 5.461 3.150 19.659"]}}, "run_times": ["r²SCAN+rVV10 relaxation of a bulk metal in the DFT code, 2 runs (1 to 2 atoms): 9 to 18 s each on 8 vCPUs (AMD EPYC).", "r²SCAN+rVV10 relaxation of a clean slab (8 atoms): 87 s on 16 vCPUs (AMD EPYC).", "r²SCAN+rVV10 relaxation of whole layers, with the search for lower states, in the DFT code, 8 runs (9 to 11 atoms): 205 to 668 s each on 8 vCPUs (AMD EPYC).", "r²SCAN+rVV10 relaxation of whole layers from a shifted start, with no symmetry, in the DFT code, 4 runs (9 to 11 atoms): 93 to 524 s each on 8 vCPUs (AMD EPYC, Intel Xeon).", "PBEsol relaxation of a bulk metal in the DFT code, 2 runs (1 to 2 atoms): 8 to 9 s each on 8 vCPUs (AMD EPYC).", "PBEsol relaxation of a clean slab (8 atoms): 6 s on 16 vCPUs (AMD EPYC).", "PBEsol relaxation of whole layers, with the search for lower states, in the DFT code, 4 runs (9 to 11 atoms): 71 to 157 s each on 8 vCPUs (AMD EPYC).", "PBEsol relaxation of whole layers from a shifted start, with no symmetry, in the DFT code, 4 runs (9 to 11 atoms): 39 to 125 s each on 8 vCPUs (AMD EPYC).", "rev-vdW-DF2 relaxation of a bulk metal in the DFT code, 2 runs (1 to 2 atoms): 6 to 17 s each on 8 vCPUs (AMD EPYC).", "rev-vdW-DF2 relaxation of a clean slab (8 atoms): 6 s on 16 vCPUs (AMD EPYC).", "rev-vdW-DF2 relaxation of whole layers, with the search for lower states, in the DFT code, 4 runs (9 to 11 atoms): 85 to 296 s each on 8 vCPUs (AMD EPYC).", "rev-vdW-DF2 relaxation of whole layers from a shifted start, with no symmetry, in the DFT code, 4 runs (9 to 11 atoms): 44 to 177 s each on 8 vCPUs (AMD EPYC).", "RPBE relaxation of a bulk metal in the DFT code, 2 runs (1 to 2 atoms): 8 to 9 s each on 8 vCPUs (AMD EPYC).", "RPBE relaxation of a clean slab (8 atoms): 6 s on 16 vCPUs (AMD EPYC).", "RPBE relaxation of whole layers, with the search for lower states, in the DFT code, 4 runs (9 to 11 atoms): 84 to 156 s each on 8 vCPUs (AMD EPYC).", "RPBE relaxation of whole layers from a shifted start, with no symmetry, in the DFT code, 4 runs (9 to 11 atoms): 53 to 234 s each on 8 vCPUs (AMD EPYC).", "r²SCAN+rVV10 single point of a clean slab, with the search for lower states, in the DFT code (8 atoms): 70 s on 16 vCPUs (AMD EPYC).", "r²SCAN+rVV10 states of a free atom in the DFT code (1 atoms): 38 s on 8 vCPUs (AMD EPYC).", "PBEsol single point of a clean slab, with the search for lower states, in the DFT code (8 atoms): 37 s on 16 vCPUs (AMD EPYC).", "PBEsol states of a free atom in the DFT code (1 atoms): 9 s on 8 vCPUs (AMD EPYC).", "rev-vdW-DF2 single point of a clean slab, with the search for lower states, in the DFT code (8 atoms): 38 s on 16 vCPUs (AMD EPYC).", "rev-vdW-DF2 states of a free atom in the DFT code (1 atoms): 23 s on 8 vCPUs (AMD EPYC).", "RPBE single point of a clean slab, with the search for lower states, in the DFT code (8 atoms): 37 s on 16 vCPUs (AMD EPYC).", "RPBE states of a free atom in the DFT code (1 atoms): 10 s on 8 vCPUs (AMD EPYC)."]}